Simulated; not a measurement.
{"material": "Fd-3m ZnGa₂O₄(110) on Pn-3m Cu₂O(110)", "family": "junctions of semiconductors and insulators", "design": {"substrate": "Cu2O", "film": "ZnGa2O4", "fit": 1}, "method": "One abrupt interface between two stoichiometric slabs in vacuum, at 0 K, with the film strained to the substrate. Indices are on the axes of each space group's standard setting. Each crystal was relaxed beforehand in r²SCAN+rVV10 in VASP. The learned potential PET-MAD ranked its faces and endings, and with D3 chose the arrangement, and but for magnetic metals and some other magnets set the film's thinning and inner displacements and each slab's far face, which DFT holds as they are. r²SCAN+rVV10 in our DFT code (PAW, 480 eV, dipole correction) relaxed up to 6 Å on each side of the interface, and the same atoms of each slab alone, for up to three pairs of endings. The values are those of the pair with the highest work of separation less the cost of its two cuts, which is the potential's less what the bare slabs gain in DFT. Band edges are those of the unstrained bulk crystals in HSE06, plus any spin–orbit shift from r²SCAN in VASP, lined up by the atoms' potentials in each slab's middle, and followed to the interface along any field there.", "check_against_measurements": {"summary": "The valence offsets were compared with published measurements on 103 pairs, whatever face was measured, and the conduction offsets on 40, many of them derived from measured gaps. They were 0.91 and 0.93 eV off (root mean square). Half of the valence offsets were within 0.38 eV, but 19 missed by over 1 eV, and the worst by 3.9 eV. Sorted afterwards, those with a face that is said to be made neutral by a partly filled plane, or with a warning of a field, did no better than predicting no change, and those with a gap of over 6 eV were about 1.2 eV off. The work and the dipole are unchecked. About a fifth of the library was added after this comparison: most of its magnets, ordered alloys and semimetals, every crystal of over 24 atoms, and those with Pr, Nd or a noble gas.", "properties": {"valence offset": {"bar": "missed, with a mean error in a change of 0.92 eV, against a bar of 0.35 and 1.76 for predicting no change", "least_change_taken_as_resolved": "0.95 eV"}, "conduction offset": {"bar": "missed, with a mean error in a change of 0.70 eV, against a bar of 0.35 and 1.42 for predicting no change", "least_change_taken_as_resolved": "0.95 eV"}}}, "known_limit": "Our DFT code often warns that a k-mesh, which is shifted off Γ, lacks the crystal's symmetry. For 107 bulk crystals with that warning, the HSE06 gaps were within 0.1 eV of VASP's. Its effect on the slabs is untested.", "warnings": ["Nothing tests how far the two crystals would react in time, or whether this interface could be grown. Other faces, endings or oxygen contents can give very different values."], "caution": "Some of these results are doubtful; see the notes after them.", "substrate": {"formula": "Cu2O", "space_group": "Pn-3m", "lattice_lengths_A": [4.24, 4.24, 4.24], "face": "(110)", "cells_in_the_ending": 1, "outer_planes_before_relaxing": "Cu, Cu₂O₂ at 1.5 Å, Cu₂ at 3.0 Å (the cut goes through a plane of Cu₂, and leaves it partly filled, with Cu)", "on_the_relaxed_bare_face": "each element's outermost atom lies at a depth of 0.0 Å for Cu and 0.2 Å for O", "hse06_gap_eV": 1.95, "r2scan_rvv10_gap_without_spin_orbit_coupling_eV": 0.79, "spin_orbit_coupling_included": true, "bare_ionisation_energy_eV": 5.39, "bare_electron_affinity_eV": 3.44}, "film": {"formula": "ZnGa2O4", "space_group": "Fd-3m", "lattice_lengths_A": [8.322, 8.322, 8.322], "face": "(110)", "cells_in_the_ending": 1, "outer_planes_before_relaxing": "GaO₂, Zn₂Ga₂O₄ at 1.6 Å, Ga₂O₄ at 3.1 Å (the cut goes through a plane of Ga₂O₄, and leaves it partly filled, with GaO₂)", "on_the_relaxed_bare_face": "each element's outermost atom lies at a depth of 0.0 Å for O, 0.4 Å for Ga and 1.4 Å for Zn", "note": "The lattice lengths are the unstrained crystal's, and the bare levels the strained film's.", "hse06_gap_eV": 4.42, "r2scan_rvv10_gap_without_spin_orbit_coupling_eV": 3.2, "spin_orbit_coupling_included": true, "bare_ionisation_energy_eV": 8.6, "bare_electron_affinity_eV": 4.18}, "fit": "1 cell of ZnGa₂O₄(110) on 2 of Cu₂O(110), with [1-10] along [1-10], in 50.8 Å² and 194 atoms; the film is strained by +1.9% and +1.9% in the plane and −1.2% along its normal", "values": {"valence_offset_eV": -3.19, "conduction_offset_eV": -0.73, "work_of_separation_J_per_m2": 1.15, "shortest_distance_across_A": 1.88, "interface_dipole_eV": 0.01, "alignment": "staggered (type II), with the lower conduction edge in ZnGa₂O₄ and the higher valence edge in Cu₂O"}, "standard_errors": {}, "definitions": {"valence_offset_eV": "The film's valence edge less the substrate's.", "conduction_offset_eV": "The film's conduction edge less the substrate's.", "work_of_separation_J_per_m2": "The energy to part the interface into two relaxed slabs, with the film still strained.", "shortest_distance_across_A": "The shortest distance between an atom of the substrate and one of the film.", "interface_dipole_eV": "How far joining raises the film's levels against the substrate's, from where a common vacuum level puts them."}, "search": ["the learned potential PET-MAD, with D3's dispersion, relaxed 32 placings, and has a work of separation of 1.35 J/m² for this one", "Cu₂O ends, before relaxing and in one cell of its face, in Cu, Cu₂O₂ at 1.5 Å, Cu₂ at 3.0 Å (the cut goes through a plane of Cu₂, and leaves it partly filled, with Cu)", "ZnGa₂O₄ ends, before relaxing and in one cell of its face, in GaO₂, Zn₂Ga₂O₄ at 1.6 Å, Ga₂O₄ at 3.1 Å (the cut goes through a plane of Ga₂O₄, and leaves it partly filled, with GaO₂)"], "other_endings": [], "bonding": "shortest distance across 1.88 Å (Ga–O, the film's atom first); contacts within 1.17 times their covalent radii and 0.7 Å of both atoms' shortest: Ga–O 2.0 per nm² at 1.88 Å, O–Cu 5.9 per nm² at 1.89–2.22 Å, Ga–Cu 2.0 per nm² at 2.54 Å", "structure": {"cell_A": [[0.0, 5.996, 0.0], [-8.48, 0.0, 0.0], [0.0, 0.0, 57.6]], "symbols": "Cu Cu Cu O O Cu Cu Cu Cu O O Cu Cu Cu Cu O O Cu Cu Cu Cu O O Cu Cu Cu Cu O O Cu Cu Cu Cu O O Cu Cu Cu Cu O O Cu Cu Cu Cu O O Cu Cu Cu Cu O O Cu Cu Cu Cu O O Cu Cu Cu Cu O O Cu Cu Cu Cu O O Cu Cu Cu Cu O O Cu Cu Cu Cu O O Cu Cu Cu Cu O O Cu Cu Cu Cu O O Cu O Ga O Zn Zn Ga Ga O O O O O O Ga Ga O O Zn Zn Ga Ga O O O O O O Ga Ga O O Zn Zn Ga Ga O O O O O O Ga Ga O O Zn Zn Ga Ga O O O O O O Ga Ga O O Zn Zn Ga Ga O O O O O O Ga Ga O O Zn Zn Ga Ga O O O O O O Ga Ga O O Zn Zn Ga Ga O O O O O Ga O", "substrate_atoms": 96, "positions_from_the_learned_potential_A": [[-2.42, 3.0, 6.95], [-0.88, 4.6, 7.77], [-0.88, 1.41, 7.76], [-4.19, 3.0, 7.61], [-1.99, 0.0, 7.63], [-3.1, 0.0, 9.08], [-3.32, 3.0, 9.27], [-1.0, 1.52, 10.62], [-1.0, 4.49, 10.62], [-4.19, 0.01, 10.58], [-2.09, 3.0, 10.65], [-3.18, 3.0, 12.1], [-3.18, 0.0, 12.1], [-1.06, 4.5, 13.6], [-1.06, 1.5, 13.6], [-4.24, 3.0, 13.6], [-2.12, 0.0, 13.6], [-3.18, 0.0, 15.1], [-3.18, 3.0, 15.1], [-1.06, 1.5, 16.6], [-1.06, 4.5, 16.6], [-4.24, 0.0, 16.6], [-2.12, 3.0, 16.6], [-3.18, 3.0, 18.1], [-3.18, 0.0, 18.1], [-1.06, 4.5, 19.6], [-1.06, 1.5, 19.6], [-4.24, 3.0, 19.6], [-2.12, 0.0, 19.6], [-3.18, 0.0, 21.1], [-3.18, 3.0, 21.1], [-1.06, 1.5, 22.6], [-1.06, 4.5, 22.6], [-4.24, 0.0, 22.6], [-2.12, 3.0, 22.6], [-3.18, 3.0, 24.1], [-3.18, 0.0, 24.1], [-1.03, 4.58, 25.62], [-1.07, 1.55, 25.56], [-4.25, 2.95, 25.57], [-2.13, 0.05, 25.59], [-3.17, 5.99, 27.1], [-3.23, 3.02, 27.09], [-1.02, 1.6, 28.27], [-0.76, 4.58, 28.34], [-4.27, 5.89, 28.57], [-2.04, 3.14, 28.47], [-3.15, 0.6, 29.83], [-6.66, 3.0, 6.95], [-5.12, 4.6, 7.77], [-5.12, 1.41, 7.76], [-8.43, 3.0, 7.61], [-6.23, 0.0, 7.63], [-7.34, 0.0, 9.08], [-7.56, 3.0, 9.27], [-5.24, 1.52, 10.62], [-5.24, 4.49, 10.62], [-8.43, 0.01, 10.58], [-6.33, 3.0, 10.65], [-7.42, 3.0, 12.1], [-7.42, 0.0, 12.1], [-5.3, 4.5, 13.6], [-5.3, 1.5, 13.6], [0.0, 3.0, 13.6], [-6.36, 0.0, 13.6], [-7.42, 0.0, 15.1], [-7.42, 3.0, 15.1], [-5.3, 1.5, 16.6], [-5.3, 4.5, 16.6], [0.0, 0.0, 16.6], [-6.36, 3.0, 16.6], [-7.42, 3.0, 18.1], [-7.42, 0.0, 18.1], [-5.3, 4.5, 19.6], [-5.3, 1.5, 19.6], [0.0, 3.0, 19.6], [-6.36, 0.0, 19.6], [-7.42, 0.0, 21.1], [-7.42, 3.0, 21.1], [-5.3, 1.5, 22.6], [-5.3, 4.5, 22.6], [0.0, 0.0, 22.6], [-6.36, 3.0, 22.6], [-7.42, 3.0, 24.1], [-7.42, 0.0, 24.1], [-5.31, 4.44, 25.58], [-5.28, 1.44, 25.56], [-0.02, 3.05, 25.56], [-6.35, 5.95, 25.57], [-7.33, 0.03, 27.11], [-7.43, 3.02, 27.07], [-5.36, 1.41, 28.36], [-5.28, 4.32, 28.48], [-8.35, 0.22, 28.62], [-6.41, 2.89, 28.54], [-7.3, 0.83, 30.03], [-0.56, 3.13, 50.65], [-2.26, 3.13, 50.25], [-4.15, 3.13, 50.3], [-7.66, 3.13, 49.3], [-1.53, 0.13, 48.68], [-4.56, 1.77, 48.91], [-4.56, 4.48, 48.91], [-2.53, 4.55, 48.94], [-6.4, 4.66, 49.0], [-2.53, 1.71, 48.94], [-6.4, 1.6, 49.01], [-4.31, 3.13, 47.55], [-4.52, 0.13, 47.85], [-6.63, 0.13, 47.8], [-2.31, 3.13, 47.49], [-0.35, 3.13, 47.47], [-0.09, 0.13, 47.48], [-3.4, 0.13, 46.15], [-5.63, 3.13, 46.07], [-0.16, 4.61, 46.13], [-0.16, 1.64, 46.13], [-6.68, 1.47, 46.15], [-2.2, 1.74, 46.11], [-6.68, 4.79, 46.15], [-2.2, 4.52, 46.11], [-0.1, 0.13, 44.82], [-0.31, 3.13, 44.82], [-2.32, 3.13, 44.69], [-6.56, 0.13, 44.69], [-4.55, 0.13, 44.57], [-4.34, 3.13, 44.56], [-7.6, 3.13, 43.24], [-1.29, 0.13, 43.24], [-4.44, 1.63, 43.24], [-4.44, 4.63, 43.24], [-2.44, 4.49, 43.24], [-6.45, 4.76, 43.24], [-2.44, 1.77, 43.24], [-6.45, 1.49, 43.24], [-4.34, 3.13, 41.91], [-4.55, 0.13, 41.91], [-6.56, 0.13, 41.79], [-2.32, 3.13, 41.79], [-0.31, 3.13, 41.66], [-0.1, 0.13, 41.66], [-3.36, 0.13, 40.33], [-5.53, 3.13, 40.33], [-0.2, 4.63, 40.33], [-0.2, 1.63, 40.33], [-6.68, 1.49, 40.33], [-2.21, 1.77, 40.33], [-6.68, 4.77, 40.33], [-2.21, 4.49, 40.33], [-0.1, 0.13, 39.01], [-0.31, 3.13, 39.01], [-2.32, 3.13, 38.88], [-6.56, 0.13, 38.88], [-4.55, 0.13, 38.75], [-4.34, 3.13, 38.75], [-7.6, 3.13, 37.43], [-1.29, 0.13, 37.43], [-4.44, 1.63, 37.43], [-4.44, 4.63, 37.43], [-2.44, 4.49, 37.43], [-6.45, 4.76, 37.43], [-2.44, 1.77, 37.43], [-6.45, 1.49, 37.43], [-4.34, 3.13, 36.1], [-4.55, 0.13, 36.1], [-6.56, 0.13, 35.98], [-2.32, 3.13, 35.97], [-0.31, 3.13, 35.85], [-0.1, 0.13, 35.85], [-3.39, 0.16, 34.52], [-5.61, 3.11, 34.63], [-0.18, 4.63, 34.56], [-0.2, 1.62, 34.51], [-6.7, 1.47, 34.48], [-2.22, 1.77, 34.49], [-6.67, 4.77, 34.51], [-2.21, 4.54, 34.59], [-0.1, 0.11, 33.16], [-0.36, 3.13, 33.2], [-2.33, 3.21, 33.21], [-6.63, 0.13, 32.99], [-4.55, 0.21, 32.83], [-4.32, 3.03, 33.07], [-7.64, 3.27, 31.53], [-1.06, 5.79, 31.49], [-4.59, 1.74, 31.66], [-4.54, 4.52, 31.81], [-2.61, 4.52, 31.83], [-6.37, 4.75, 31.67], [-2.27, 1.51, 31.22], [-6.51, 1.58, 31.57], [-4.23, 3.17, 30.42], [-2.25, 3.25, 30.36], [-0.55, 4.1, 30.45]], "relaxed_positions_A": [[-2.42, 3.0, 6.95], [-0.88, 4.6, 7.77], [-0.88, 1.41, 7.76], [-4.19, 3.0, 7.61], [-1.99, 0.0, 7.63], [-3.1, 0.0, 9.08], [-3.32, 3.0, 9.27], [-1.0, 1.52, 10.62], [-1.0, 4.49, 10.62], [-4.19, 0.01, 10.58], [-2.09, 3.0, 10.65], [-3.18, 3.0, 12.1], [-3.18, 0.0, 12.1], [-1.06, 4.5, 13.6], [-1.06, 1.5, 13.6], [-4.24, 3.0, 13.6], [-2.12, 0.0, 13.6], [-3.18, 0.0, 15.1], [-3.18, 3.0, 15.1], [-1.06, 1.5, 16.6], [-1.06, 4.5, 16.6], [-4.24, 0.0, 16.6], [-2.12, 3.0, 16.6], [-3.18, 3.0, 18.1], [-3.18, 0.0, 18.1], [-1.06, 4.5, 19.6], [-1.06, 1.5, 19.6], [-4.24, 3.0, 19.6], [-2.12, 0.0, 19.6], [-3.18, 0.0, 21.1], [-3.18, 3.0, 21.1], [-1.06, 1.5, 22.6], [-1.06, 4.5, 22.6], [-4.24, 0.0, 22.6], [-2.12, 3.0, 22.6], [-3.18, 3.0, 24.1], [-3.18, 0.0, 24.1], [-1.04, 4.57, 25.62], [-1.07, 1.55, 25.57], [-4.26, 2.94, 25.56], [-2.13, 0.05, 25.6], [-3.18, 5.97, 27.12], [-3.24, 3.03, 27.08], [-1.02, 1.64, 28.29], [-0.8, 4.63, 28.33], [-4.27, 5.87, 28.61], [-2.06, 3.17, 28.47], [-3.18, 0.61, 29.87], [-6.66, 3.0, 6.95], [-5.12, 4.6, 7.77], [-5.12, 1.41, 7.76], [-8.43, 3.0, 7.61], [-6.23, 0.0, 7.63], [-7.34, 0.0, 9.08], [-7.56, 3.0, 9.27], [-5.24, 1.52, 10.62], [-5.24, 4.49, 10.62], [-8.43, 0.01, 10.58], [-6.33, 3.0, 10.65], [-7.42, 3.0, 12.1], [-7.42, 0.0, 12.1], [-5.3, 4.5, 13.6], [-5.3, 1.5, 13.6], [0.0, 3.0, 13.6], [-6.36, 0.0, 13.6], [-7.42, 0.0, 15.1], [-7.42, 3.0, 15.1], [-5.3, 1.5, 16.6], [-5.3, 4.5, 16.6], [0.0, 0.0, 16.6], [-6.36, 3.0, 16.6], [-7.42, 3.0, 18.1], [-7.42, 0.0, 18.1], [-5.3, 4.5, 19.6], [-5.3, 1.5, 19.6], [0.0, 3.0, 19.6], [-6.36, 0.0, 19.6], [-7.42, 0.0, 21.1], [-7.42, 3.0, 21.1], [-5.3, 1.5, 22.6], [-5.3, 4.5, 22.6], [0.0, 0.0, 22.6], [-6.36, 3.0, 22.6], [-7.42, 3.0, 24.1], [-7.42, 0.0, 24.1], [-5.31, 4.44, 25.58], [-5.3, 1.44, 25.57], [-0.0, 3.05, 25.58], [-6.36, 5.94, 25.58], [-7.34, 0.04, 27.13], [-7.43, 3.02, 27.1], [-5.34, 1.41, 28.42], [-5.33, 4.32, 28.51], [-8.36, 0.24, 28.64], [-6.44, 2.87, 28.62], [-7.37, 0.89, 30.06], [-0.56, 3.13, 50.65], [-2.26, 3.12, 50.26], [-4.16, 3.12, 50.3], [-7.66, 3.12, 49.3], [-1.53, 0.12, 48.68], [-4.56, 1.76, 48.92], [-4.56, 4.47, 48.91], [-2.53, 4.54, 48.94], [-6.4, 4.65, 49.01], [-2.53, 1.7, 48.95], [-6.41, 1.59, 49.01], [-4.31, 3.12, 47.56], [-4.53, 0.12, 47.86], [-6.63, 0.12, 47.8], [-2.32, 3.12, 47.49], [-0.35, 3.12, 47.47], [-0.09, 0.12, 47.49], [-3.4, 0.12, 46.15], [-5.63, 3.12, 46.08], [-0.16, 4.6, 46.14], [-0.16, 1.63, 46.14], [-6.68, 1.46, 46.15], [-2.2, 1.73, 46.11], [-6.68, 4.78, 46.15], [-2.2, 4.51, 46.11], [-0.1, 0.12, 44.82], [-0.31, 3.12, 44.82], [-2.33, 3.12, 44.7], [-6.56, 0.12, 44.7], [-4.55, 0.12, 44.57], [-4.34, 3.12, 44.57], [-7.6, 3.12, 43.24], [-1.29, 0.12, 43.24], [-4.45, 1.62, 43.24], [-4.45, 4.62, 43.24], [-2.44, 4.48, 43.24], [-6.45, 4.75, 43.24], [-2.44, 1.76, 43.24], [-6.45, 1.48, 43.24], [-4.34, 3.12, 41.92], [-4.55, 0.12, 41.92], [-6.57, 0.12, 41.79], [-2.33, 3.12, 41.79], [-0.31, 3.12, 41.66], [-0.1, 0.12, 41.66], [-3.36, 0.12, 40.34], [-5.53, 3.12, 40.34], [-0.21, 4.62, 40.34], [-0.21, 1.62, 40.34], [-6.68, 1.48, 40.34], [-2.21, 1.76, 40.34], [-6.68, 4.76, 40.34], [-2.21, 4.48, 40.34], [-0.1, 0.12, 39.01], [-0.31, 3.12, 39.01], [-2.33, 3.12, 38.89], [-6.56, 0.12, 38.88], [-4.55, 0.12, 38.76], [-4.34, 3.12, 38.76], [-7.6, 3.12, 37.43], [-1.29, 0.12, 37.43], [-4.45, 1.62, 37.43], [-4.45, 4.62, 37.43], [-2.44, 4.48, 37.43], [-6.45, 4.75, 37.43], [-2.44, 1.76, 37.43], [-6.45, 1.48, 37.43], [-4.34, 3.12, 36.11], [-4.55, 0.12, 36.1], [-6.57, 0.12, 35.98], [-2.33, 3.12, 35.98], [-0.31, 3.12, 35.85], [-0.1, 0.12, 35.85], [-3.39, 0.15, 34.5], [-5.6, 3.1, 34.59], [-0.18, 4.61, 34.54], [-0.2, 1.61, 34.5], [-6.7, 1.46, 34.5], [-2.22, 1.76, 34.51], [-6.67, 4.76, 34.55], [-2.22, 4.52, 34.6], [-0.1, 0.09, 33.18], [-0.36, 3.12, 33.21], [-2.33, 3.2, 33.2], [-6.62, 0.12, 32.99], [-4.56, 0.22, 32.85], [-4.31, 3.02, 33.07], [-7.63, 3.27, 31.47], [-1.03, 5.82, 31.45], [-4.61, 1.74, 31.64], [-4.52, 4.53, 31.8], [-2.59, 4.54, 31.86], [-6.36, 4.72, 31.73], [-2.24, 1.52, 31.23], [-6.52, 1.57, 31.6], [-4.21, 3.19, 30.44], [-2.23, 3.27, 30.34], [-0.54, 4.12, 30.47]], "largest_force_eV_per_A": 0.027}, "notes_on_the_results": {"warnings": ["Cu₂O's bare levels, and so the dipole, are those of its partly filled plane, and may be far from a real surface's. So may the line-up, where the crystals hardly bond.", "ZnGa₂O₄'s bare levels, and so the dipole, are those of its partly filled plane, and may be far from a real surface's. So may the line-up, where the crystals hardly bond.", "Alone, the slab of Cu₂O has rearranged, moving an atom of Cu by 1.9 Å. Its bare levels are that slab's, and the work is measured against it."]}, "run_times": ["structure search with the learned potential PET-MAD and D3 (194 atoms): 433 s on 16 vCPUs (Intel Xeon).", "r²SCAN+rVV10 potentials and edges of a bulk crystal in our DFT code, 2 runs (6 to 14 atoms): 4 to 6 s each on 16 vCPUs (AMD EPYC).", "HSE06 band edges of a bulk crystal in our DFT code, 2 runs (6 to 14 atoms): 9 to 18 s each on 16 vCPUs (AMD EPYC, Intel Xeon).", "r²SCAN+rVV10 relaxation of a slab in our DFT code, 3 runs (96 to 194 atoms): 87 to 1,064 s each on 16 vCPUs (AMD EPYC).", "r²SCAN+rVV10 single point of a slab in our DFT code, 3 runs (96 to 194 atoms): 83 to 724 s each on 16 vCPUs (AMD EPYC)."]}